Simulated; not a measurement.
{"material": "P2₁/m In₆S₇(001) on P4mm BaTiO₃(210)", "family": "junctions of semiconductors and insulators", "design": {"substrate": "BaTiO3", "film": "In6S7", "fit": 1}, "method": "One abrupt interface between two stoichiometric slabs in vacuum, at 0 K, with the film strained to the substrate. Indices are on the axes of each space group's standard setting. Each crystal was relaxed beforehand in r²SCAN+rVV10 in VASP. The learned potential PET-MAD ranked its faces and endings, and with D3 chose the arrangement, and but for magnetic metals and some other magnets set the film's thinning and inner displacements and each slab's far face, which DFT holds as they are. r²SCAN+rVV10 in our DFT code (PAW, 480 eV, dipole correction) relaxed up to 6 Å on each side of the interface, and the same atoms of each slab alone, for up to three pairs of endings. The values are those of the pair with the highest work of separation less the cost of its two cuts, which is the potential's less what the bare slabs gain in DFT. That pair's bare substrate is then looked up in a table, made once beforehand, of the slabs that this library's calculations relaxed for the same cut of that face. The lowest in the same cell and on the same k-mesh is taken, unless one on another mesh, or in a smaller cell that tiles this one, is clearly lower. Any with more paired anions is passed over. The table's slab is run as it stands, in this cell and on this k-mesh, and here it's 0.15 J/m² lower than the search's own. So the work of separation, the substrate's bare levels and the dipole are that slab's. The bare film is the search's own, and may not be its lowest. The field that carries the joined cell's band edges to the interface is still fitted with the search's own slab. Band edges are those of the unstrained bulk crystals in HSE06, plus any spin–orbit shift, lined up by the atoms' potentials in each slab's middle, and followed to the interface along any field there. The spin–orbit shifts of BaTiO₃ and In₆S₇ are from r²SCAN in VASP.", "check_against_measurements": {"summary": "The valence offsets were compared with published measurements on 103 pairs, whatever face was measured, and the conduction offsets on 40, many of them derived from measured gaps. They were 0.91 and 0.93 eV off (root mean square). Half of the valence offsets were within 0.38 eV, but 19 missed by over 1 eV, and the worst by 3.9 eV. Sorted afterwards, those with a face that is said to be made neutral by a partly filled plane, or with a warning of a field, did no better than predicting no change, and those with a gap of over 6 eV were about 1.2 eV off. The work and the dipole are unchecked. About a fifth of the library was added after this comparison: most of its magnets, ordered alloys and semimetals, every crystal of over 24 atoms, and those with Pr, Nd or a noble gas.", "properties": {"valence offset": {"bar": "missed, with a mean error in a change of 0.92 eV, against a bar of 0.35 and 1.76 for predicting no change", "least_change_taken_as_resolved": "0.95 eV"}, "conduction offset": {"bar": "missed, with a mean error in a change of 0.70 eV, against a bar of 0.35 and 1.42 for predicting no change", "least_change_taken_as_resolved": "0.95 eV"}}}, "warnings": ["Only those faces of In₆S₇ that have small cells were tried, so it may have one of lower energy.", "Nothing tests how far the two crystals would react in time, or whether this interface could be grown. Other faces, endings or oxygen contents can give very different values."], "caution": "Some of these results are doubtful; see the notes after them.", "substrate": {"formula": "BaTiO3", "space_group": "P4mm", "lattice_lengths_A": [3.976, 3.976, 4.038], "face": "(210)", "cells_in_the_ending": 1, "outer_planes_before_relaxing": "BaO, TiO₂ at 0.9 Å, BaO at 1.8 Å, TiO₂ at 2.7 Å", "on_the_relaxed_bare_face": "each element's outermost atom lies at a depth of 0.0 Å for O, 0.6 Å for Ba and 1.6 Å for Ti", "hse06_gap_eV": 3.28, "r2scan_rvv10_gap_without_spin_orbit_coupling_eV": 2.21, "spin_orbit_coupling_included": true, "bare_ionisation_energy_eV": 5.54, "bare_electron_affinity_eV": 2.25}, "film": {"formula": "In6S7", "space_group": "P2_1/m", "lattice_lengths_A": [9.13, 3.886, 17.212], "face": "(001)", "cells_in_the_ending": 1, "outer_planes_before_relaxing": "S, In at 0.9 Å, S at 1.6 Å, In at 2.1 Å (the cut goes through a plane of S₂, and leaves it partly filled, with S)", "on_the_relaxed_bare_face": "each element's outermost atom lies at a depth of 0.0 Å for S and 1.0 Å for In", "note": "The lattice lengths are the unstrained crystal's, and the bare levels the strained film's.", "hse06_gap_eV": 0.71, "r2scan_rvv10_gap_without_spin_orbit_coupling_eV": 0.34, "spin_orbit_coupling_included": true, "bare_ionisation_energy_eV": 5.52, "bare_electron_affinity_eV": 4.81}, "fit": "1 cell of In₆S₇(001) on 1 of BaTiO₃(210), with [010] along [001], in 35.9 Å² and 107 atoms; the film is strained by +3.9% and −2.6% in the plane and −0.5% along its normal", "values": {"valence_offset_eV": 1.58, "conduction_offset_eV": -1.0, "work_of_separation_J_per_m2": 1.0, "shortest_distance_across_A": 2.02, "interface_dipole_eV": 1.56, "alignment": "straddling (type I), with the lower conduction edge in In₆S₇ and the higher valence edge in In₆S₇"}, "standard_errors": {}, "definitions": {"valence_offset_eV": "The film's valence edge less the substrate's.", "conduction_offset_eV": "The film's conduction edge less the substrate's.", "work_of_separation_J_per_m2": "The energy to part the interface into two relaxed slabs, with the film still strained.", "shortest_distance_across_A": "The shortest distance between an atom of the substrate and one of the film.", "interface_dipole_eV": "How far joining raises the film's levels against the substrate's, from where a common vacuum level puts them."}, "search": ["the learned potential PET-MAD, with D3's dispersion, relaxed 32 placings of 2 pairs of endings, and has a work of separation of 1.20 J/m² for this one, against its own bare slabs", "BaTiO₃ ends, before relaxing and in one cell of its face, in BaO, TiO₂ at 0.9 Å, BaO at 1.8 Å, TiO₂ at 2.7 Å", "In₆S₇ ends, before relaxing and in one cell of its face, in S, In at 0.9 Å, S at 1.6 Å, In at 2.1 Å (the cut goes through a plane of S₂, and leaves it partly filled, with S)"], "other_endings": ["with BaTiO₃ ending in TiO₂, BaO at 0.9 Å, TiO₂ at 1.8 Å, BaO at 2.7 Å, the search's own cells rank 0.18 J/m² behind in the same DFT, and that pair was taken no further"], "bonding": "shortest distance across 2.02 Å (In–O, the film's atom first); contacts within 1.17 times their covalent radii and 0.7 Å of both atoms' shortest: In–O 2.8 per nm² at 2.02 Å, S–Ti 2.8 per nm² at 2.76 Å, S–Ba 8.4 per nm² at 3.08–3.33 Å", "structure": {"cell_A": [[4.038, 0.0, 0.0], [0.0, 8.891, 0.0], [0.0, 0.0, 67.2]], "symbols": "Ti O O Ba O Ti O O Ba O Ti O O Ba O Ti O O Ba O Ti O O Ba O Ti O O Ba O Ti O O Ba O Ti O O Ba O Ti O O Ba O Ti O O Ba O Ti O O Ba O S In S In S In S In S In S S In In S S In S In S In S In S In S S In S In S In S In S In S S In In S S In S In S In S In S In S", "substrate_atoms": 55, "positions_from_the_learned_potential_A": [[2.06, 2.87, 7.3], [3.88, 2.6, 6.87], [2.0, 7.29, 7.31], [4.03, 8.81, 7.95], [1.98, 4.44, 8.04], [2.08, 6.33, 8.75], [3.95, 6.26, 8.98], [1.95, 1.78, 8.7], [0.0, 3.65, 9.89], [1.95, 8.06, 9.86], [2.09, 0.82, 10.79], [3.93, 0.91, 10.65], [1.97, 5.27, 10.8], [0.01, 7.05, 11.57], [1.96, 2.62, 11.57], [2.09, 4.45, 12.5], [3.95, 4.45, 12.5], [1.97, 0.0, 12.5], [0.01, 1.78, 13.39], [1.97, 6.22, 13.39], [2.09, 8.0, 14.28], [3.95, 8.0, 14.28], [1.97, 3.56, 14.28], [0.01, 5.33, 15.17], [1.97, 0.89, 15.17], [2.09, 2.67, 16.06], [3.95, 2.67, 16.06], [1.97, 7.11, 16.06], [0.01, 0.0, 16.95], [1.97, 4.45, 16.95], [2.09, 6.22, 17.84], [3.95, 6.22, 17.84], [1.97, 1.78, 17.84], [0.01, 3.56, 18.72], [1.97, 8.0, 18.72], [2.09, 0.89, 19.61], [3.95, 0.89, 19.61], [1.97, 5.33, 19.61], [0.01, 7.13, 20.5], [1.97, 2.7, 20.52], [2.11, 4.46, 21.39], [3.94, 4.45, 21.44], [1.96, 0.04, 21.33], [0.02, 1.75, 22.27], [1.95, 6.21, 22.26], [2.06, 7.92, 23.18], [3.96, 8.0, 23.12], [1.97, 3.57, 23.24], [0.01, 5.32, 24.24], [1.95, 0.89, 24.1], [2.12, 2.66, 24.89], [3.93, 2.56, 24.96], [1.98, 7.17, 24.83], [4.03, 8.72, 25.7], [1.93, 4.3, 25.93], [1.88, 1.55, 60.33], [3.91, 0.13, 59.33], [1.9, 7.34, 59.11], [1.89, 2.83, 58.18], [3.91, 1.55, 57.21], [1.9, 5.49, 57.43], [3.92, 6.24, 56.01], [1.92, 8.69, 55.59], [1.9, 3.44, 54.65], [3.92, 4.83, 53.82], [3.92, 0.59, 53.58], [1.9, 6.41, 52.59], [1.9, 2.0, 52.57], [3.91, 7.99, 51.55], [3.92, 3.58, 51.53], [1.9, 0.52, 50.54], [1.89, 5.16, 50.29], [3.91, 6.56, 49.46], [3.91, 1.02, 48.32], [1.89, 3.61, 48.24], [3.92, 4.45, 46.87], [1.89, 8.31, 46.61], [3.91, 6.93, 45.71], [3.91, 2.46, 45.2], [1.9, 0.83, 44.45], [1.89, 5.22, 43.79], [3.92, 8.24, 43.56], [3.91, 3.74, 42.92], [1.9, 2.1, 42.16], [1.9, 6.51, 41.64], [3.92, 5.15, 40.74], [1.9, 0.12, 40.49], [3.92, 0.95, 39.12], [1.9, 3.54, 39.04], [1.9, 6.9, 37.89], [3.92, 8.29, 37.07], [3.92, 4.05, 36.82], [1.9, 0.97, 35.83], [1.9, 5.46, 35.81], [3.91, 2.56, 34.79], [3.92, 7.04, 34.77], [1.9, 3.98, 33.78], [1.89, 8.62, 33.53], [3.91, 1.13, 32.71], [3.98, 4.78, 31.74], [1.91, 7.19, 31.36], [3.93, 8.24, 30.18], [1.87, 3.51, 29.85], [4.0, 1.83, 28.94], [3.93, 6.46, 28.1], [1.92, 4.97, 27.83], [2.0, 1.45, 27.33]], "relaxed_positions_A": [[2.06, 2.87, 7.3], [3.88, 2.6, 6.87], [2.0, 7.29, 7.31], [4.03, 8.81, 7.95], [1.98, 4.44, 8.04], [2.08, 6.33, 8.75], [3.95, 6.26, 8.98], [1.95, 1.78, 8.7], [0.0, 3.65, 9.89], [1.95, 8.06, 9.86], [2.09, 0.82, 10.79], [3.93, 0.91, 10.65], [1.97, 5.27, 10.8], [0.01, 7.05, 11.57], [1.96, 2.62, 11.57], [2.09, 4.45, 12.5], [3.95, 4.45, 12.5], [1.97, 0.0, 12.5], [0.01, 1.78, 13.39], [1.97, 6.22, 13.39], [2.09, 8.0, 14.28], [3.95, 8.0, 14.28], [1.97, 3.56, 14.28], [0.01, 5.33, 15.17], [1.97, 0.89, 15.17], [2.09, 2.67, 16.06], [3.95, 2.67, 16.06], [1.97, 7.11, 16.06], [0.01, 0.0, 16.95], [1.97, 4.45, 16.95], [2.09, 6.22, 17.84], [3.95, 6.22, 17.84], [1.97, 1.78, 17.84], [0.01, 3.56, 18.72], [1.97, 8.0, 18.72], [2.09, 0.89, 19.61], [3.95, 0.89, 19.61], [1.97, 5.33, 19.61], [0.01, 7.13, 20.5], [1.97, 2.7, 20.52], [2.11, 4.46, 21.37], [3.94, 4.45, 21.44], [1.97, 0.04, 21.34], [0.01, 1.75, 22.27], [1.95, 6.21, 22.26], [2.06, 7.92, 23.17], [3.96, 7.99, 23.12], [1.97, 3.57, 23.25], [0.01, 5.31, 24.23], [1.95, 0.88, 24.1], [2.11, 2.65, 24.88], [3.93, 2.55, 24.97], [1.98, 7.17, 24.83], [4.02, 8.71, 25.69], [1.93, 4.29, 25.93], [1.88, 1.62, 60.36], [3.9, 0.19, 59.35], [1.89, 7.4, 59.13], [1.89, 2.9, 58.2], [3.9, 1.61, 57.23], [1.89, 5.55, 57.45], [3.91, 6.31, 56.04], [1.91, 8.75, 55.61], [1.89, 3.5, 54.67], [3.91, 4.9, 53.85], [3.91, 0.65, 53.6], [1.89, 6.47, 52.61], [1.89, 2.07, 52.59], [3.91, 8.06, 51.57], [3.91, 3.65, 51.55], [1.89, 0.58, 50.56], [1.89, 5.23, 50.31], [3.91, 6.63, 49.49], [3.9, 1.08, 48.34], [1.89, 3.68, 48.26], [3.91, 4.52, 46.9], [1.89, 8.37, 46.63], [3.91, 7.0, 45.73], [3.91, 2.53, 45.22], [1.89, 0.89, 44.47], [1.89, 5.29, 43.81], [3.91, 8.31, 43.58], [3.91, 3.8, 42.94], [1.89, 2.17, 42.18], [1.89, 6.58, 41.66], [3.91, 5.21, 40.76], [1.89, 0.18, 40.51], [3.91, 1.01, 39.15], [1.89, 3.61, 39.06], [1.89, 6.96, 37.92], [3.91, 8.36, 37.09], [3.91, 4.11, 36.84], [1.89, 1.04, 35.86], [1.89, 5.53, 35.84], [3.91, 2.63, 34.81], [3.91, 7.11, 34.79], [1.89, 4.04, 33.81], [1.89, 8.69, 33.56], [3.91, 1.19, 32.73], [4.0, 4.84, 31.71], [1.9, 7.25, 31.41], [3.93, 8.26, 30.16], [1.86, 3.51, 29.91], [4.0, 1.87, 28.95], [3.93, 6.44, 28.12], [1.91, 4.94, 27.84], [1.99, 1.45, 27.35]], "largest_force_eV_per_A": 0.072}, "notes_on_the_results": {"warnings": ["In₆S₇'s bare levels, and so the dipole, are those of its partly filled plane, and may be far from a real surface's. So may the line-up, where the crystals hardly bond.", "The joined cell has rearranged, moving an atom of S in In₆S₇ by 2.6 Å, and another search could end elsewhere.", "Alone, the slab of BaTiO₃ has rearranged, moving an atom of O by 2.9 Å. Its bare levels are that slab's, and the work is measured against it.", "The method joins the film to the table's slab again only where under 0.5 J/m² of work is left, so this joined cell is the search's own, and may not be the lowest. A lower one would have a higher work, and could have another line-up and dipole.", "The comparison with measurements had each search's own bare slabs and joined cell, so it doesn't test a work that is found this way."]}, "run_times": ["structure search with the learned potential PET-MAD and D3 (107 atoms): 245 s on 16 vCPUs (AMD EPYC).", "r²SCAN+rVV10 potentials and edges of a bulk crystal in our DFT code, 2 runs (5 to 26 atoms): 7 to 20 s each on 16 vCPUs (AMD EPYC, Intel Xeon).", "HSE06 band edges of a bulk crystal in our DFT code (5 atoms): 14 s on 16 vCPUs (Intel Xeon).", "HSE06 band edges of a bulk crystal in our DFT code (26 atoms): 10 s on 60 vCPUs (AMD EPYC).", "r²SCAN+rVV10 relaxation of a slab in our DFT code, 5 runs (52 to 107 atoms): 52 to 511 s each on 16 vCPUs (AMD EPYC).", "r²SCAN+rVV10 single point of a slab in our DFT code, 5 runs (52 to 107 atoms): 31 to 283 s each on 16 vCPUs (AMD EPYC, Intel Xeon).", "r²SCAN+rVV10 single point of the table's slab in our DFT code (55 atoms): 30 s on 16 vCPUs (AMD EPYC).", "HSE06 band edges of BaTiO₃, at listed points and over the zone, in our DFT code (5 atoms): 11 s on 16 vCPUs (AMD EPYC).", "HSE06 band edges of In₆S₇, at listed points and over the zone, in our DFT code (26 atoms): 32 s on 16 vCPUs (AMD EPYC)."]}